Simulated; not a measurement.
{"formula": "Rb2ScF5", "space_group": "C2/m", "property": "Bader charges", "method": {"name": "r²SCAN, with Bader's analysis of the density", "program": "our DFT code", "known_error": "In our tests on over 100 crystals, our DFT code's and VASP's mean charges of an element differed by 0.01 e in the median, and by about 0.3 e at most, in perchlorates, where our DFT code's match a calculation with all the electrons."}, "notes": ["A Bader charge is not an oxidation state: in a salt it's usually smaller, and in an alloy it also counts how the atoms share the space.", "Our own script averages the atoms' charges, and gives any maximum of the density on a bond between two like atoms of a non-metal or metalloid to those atoms.", "The remaining notes are on the crystal's structure and ground state.", "The gap of a halide in r²SCAN is typically 25 to 35% too narrow, by our tests."], "values": {"mean_charges_e": {"Rb": 0.91, "Sc": 2.23, "F": -0.81}, "mean_basin_volumes_Å3": {"Rb": 24.8, "Sc": 8.1, "F": 16.0}}, "structure": {"cell": {"a": 13.845, "b": 5.989, "c": 7.643, "beta": 119.1}, "sites": [["Rb", "4i", 0.0239, 0, 0.7535], ["Rb", "4i", 0.3331, 0, 0.7268], ["Sc", "4i", 0.3136, 0, 0.2197], ["F", "4e", 0.25, 0.25, 0], ["F", "4i", 0.1616, 0, 0.1941], ["F", "4i", 0.4415, 0, 0.1674], ["F", "8j", 0.1349, 0.2602, 0.5783]], "relaxed_in": "r²SCAN", "starting_structure": "a guess, made by putting other elements into another crystal's structure, and relaxing or resizing it with learned potentials"}, "ground_state": {"method": "r²SCAN", "program": "our DFT code", "energy_above_hull_meV_per_atom": 0, "magnetic_order": "none"}, "run_times": {"this_property": ["Our DFT code, r²SCAN single point with Bader charges (16 atoms, 135 k-points): 10 s on 16 vCPUs (Intel Xeon)."]}}